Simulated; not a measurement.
{"series": "Adsorption of HNMe2 on NHx-ended silicon nitride", "what_changes": "its form and face", "about": "These values are gathered from the members' own records, and the series may have further members that aren't given here. A pair of members is compared in the methods that have both. The methods disagree on it if two put it in opposite orders, each by more than any stated margin, and it's otherwise too close to tell if one is within that margin. Signs are counted likewise. A percentage is null where the mean size is within the margin. Agreement between methods doesn't show that they're right.", "quantities": [{"quantity": "adsorption energy, in eV", "methods_and_checks": ["Plane-wave PAW DFT, with one adsorbate in a periodic slab's cell. A learned potential proposed the poses, r²SCAN+rVV10 relaxed the best, and the other functionals took its lowest structure, which they relaxed again on metals and left as it was elsewhere, so another form may be lower in them. Each value is for the lowest structure found in which the adsorbate stays whole, counted from the clean slab and the free adsorbate, and is negative for binding. A member that reacted in every start, or in effect in its lowest structure, is missing. Reactions weren't searched for and no barrier was calculated, so a member with no remark on a lower product may be only metastable too. Members can also differ in their cell, as each one's coverage shows, and unlike surfaces in their slab's thickness and in how fully they're ended."], "members": [{"member": "β-Si₃N₄(0001) with 6.0 NH₂ and 6.0 NH per nm²", "note": "0.7 per nm²; hydrogen-bonded; its class is unchecked against measurements", "r²SCAN+rVV10": -0.41, "rev-vdW-DF2": -0.35, "RPBE-D3": -0.43, "HSE06-D3": -0.41, "ωB97M-V": -0.41}, {"member": "β-Si₃N₄(10-10) with 4.5 NH₂ and 4.5 NH per nm²", "note": "0.8 per nm²; hydrogen-bonded; its class is unchecked against measurements", "r²SCAN+rVV10": -0.57, "rev-vdW-DF2": -0.56, "RPBE-D3": -0.6, "HSE06-D3": -0.63, "ωB97M-V": -0.6}, {"member": "amorphous Si₃N₄ with 4.3 NH₂ and 4.3 NH per nm²", "note": "0.9 per nm²; N bonded to the surface's Si at 2.12 Å, hydrogen-bonded; counted from a metastable form of the clean slab; its class is unchecked against measurements", "r²SCAN+rVV10": -0.81, "rev-vdW-DF2": -0.73, "RPBE-D3": -0.75, "HSE06-D3": -0.79, "ωB97M-V": -0.8}], "agreement": {"margin": 0.05, "all methods": {"on_each_member's_sign": {"agree": 3, "disagree": 0}, "on_each_pair's_order": {"agree": 3, "disagree": 0}}, "rev-vdW-DF2 against r²SCAN+rVV10": {"on_each_member's_sign": {"agree": 3, "disagree": 0}, "on_each_pair's_order": {"agree": 3, "disagree": 0}, "mean_difference": 0.05, "mean_absolute_difference_as_percent_of_the_mean_size": 8.4, "mean_absolute_difference_in_changes_between_members_as_percent_of_their_mean_size": 17.5}, "RPBE-D3 against r²SCAN+rVV10": {"on_each_member's_sign": {"agree": 3, "disagree": 0}, "on_each_pair's_order": {"agree": 3, "disagree": 0}, "mean_difference": 0.00333, "mean_absolute_difference_as_percent_of_the_mean_size": 6.1, "mean_absolute_difference_in_changes_between_members_as_percent_of_their_mean_size": 22.5}, "HSE06-D3 against r²SCAN+rVV10": {"on_each_member's_sign": {"agree": 3, "disagree": 0}, "on_each_pair's_order": {"agree": 3, "disagree": 0}, "mean_difference": -0.0133, "mean_absolute_difference_as_percent_of_the_mean_size": 4.5, "mean_absolute_difference_in_changes_between_members_as_percent_of_their_mean_size": 20.0}, "ωB97M-V against r²SCAN+rVV10": {"on_each_member's_sign": {"agree": 3, "disagree": 0}, "on_each_pair's_order": {"agree": 3, "disagree": 0}, "mean_difference": -0.00667, "mean_absolute_difference_as_percent_of_the_mean_size": 2.2, "mean_absolute_difference_in_changes_between_members_as_percent_of_their_mean_size": 10.0}}}]}